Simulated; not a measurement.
{"material": "P6/mmm MgB₂(10-11) on Fm-3m CaF₂(110)", "family": "metals on semiconductors and insulators", "design": {"substrate": "CaF2", "film": "MgB2", "fit": 1}, "method": "One abrupt interface between two stoichiometric slabs in vacuum, at 0 K, with the film strained to the substrate. Indices are on the axes of each space group's standard setting. Each crystal was relaxed beforehand in r²SCAN+rVV10 in VASP. The learned potential PET-MAD ranked its faces and endings, and with D3 chose the arrangement, and but for magnetic metals and some other magnets set the film's thinning and inner displacements and each slab's far face, which DFT holds as they are. r²SCAN+rVV10 in our DFT code (PAW, 480 eV, dipole correction) relaxed up to 6 Å on each side of the interface, and the same atoms of each slab alone, for up to three pairs of endings. The values are those of the pair with the highest work of separation less the cost of its two cuts, which is the potential's less what the bare slabs gain in DFT. Band edges are those of the unstrained bulk crystals in HSE06, plus any spin–orbit shift from r²SCAN in VASP, lined up by the atoms' potentials in each slab's middle, and followed to the interface along any field there.", "check_against_measurements": {"summary": "The barriers were compared with published measurements on 249 pairs, whatever face was measured and with a pair's two barriers related by its measured gap, and were 0.45 eV off for electrons and 0.53 for holes (root mean square), with the largest misses on wide gaps. Their differences between two substrates under one metal beat predicting none, though for electrons only narrowly without the gaps of over 5 eV, but those between two metals on one substrate didn't: they were 0.44 eV off against 0.38, though 70% of those measured at 0.2 eV or more had the right sign. The works were compared with those of 62 pairs, mostly from liquid drops on ceramics or glass and then raised by 28% (the median by which the solid metals' calculated surface energies exceed their liquids' measured surface tensions), and were 0.76 J/m² too high on average, most of all on nitrides, SiC and diamond, and their differences were worse than predicting none (1.04 against 0.54 J/m²). The dipole is unchecked. Where two metals' barriers were calculated to differ by 0.65 eV or more, the measured difference was typically a third of that, so a ranking of metals is the calculation's, and may not hold in real contacts. The 25 electron barriers that were calculated at 0.6 eV or less, with 1.5 eV or more for holes, were 0.5 eV too low on average. About a fifth of the library was added after this comparison: most of its magnets, ordered alloys and semimetals, every crystal of over 24 atoms, and those with Pr, Nd or a noble gas. Eleven electron barriers with those metals, seven of them Cr's, were then 0.77 eV off, or 0.43 without Cr on BN, which was 2.2 eV too low. Three more were stopped unfinished.", "properties": {"electron barrier": {"bar": "missed, with an error in a change of substrate of 0.63 eV, against a bar of 0.40 and 1.31 for predicting no change", "least_change_taken_as_resolved": "0.65 eV"}, "hole barrier": {"bar": "missed, with an error in a change of substrate of 0.80 eV, against a bar of 0.40 and 1.71 for predicting no change", "least_change_taken_as_resolved": "0.8 eV"}}, "failed": {"a barrier's change between two metals on one substrate": "an error of 0.44 eV, against a bar of 0.40 and 0.38 for predicting no change", "work of separation": "an error in a change of 1.04 J/m², against a bar of 0.45 and 0.54 for predicting no change"}}, "known_limit": "Against measurements of liquid metals on crystals with a gap, this method's works of separation did worse than predicting no change. They are those of ideal, clean faces, and can be many times the measured ones, above all on diamond, SiC and nitrides. Our DFT code often warns that a k-mesh, which is shifted off Γ, lacks the crystal's symmetry. For 107 bulk crystals with that warning, the HSE06 gaps were within 0.1 eV of VASP's. Its effect on the slabs is untested.", "warnings": ["Nothing tests how far the two crystals would react in time, or whether this interface could be grown. Other faces, endings or oxygen contents can give very different values."], "substrate": {"formula": "CaF2", "space_group": "Fm-3m", "lattice_lengths_A": [5.427, 5.427, 5.427], "face": "(110)", "cells_in_the_ending": 1, "outer_planes_before_relaxing": "CaF₂, CaF₂ at 1.9 Å", "on_the_relaxed_bare_face": "each element's outermost atom lies at a depth of 0.0 Å for F and 0.2 Å for Ca", "hse06_gap_eV": 9.49, "r2scan_rvv10_gap_without_spin_orbit_coupling_eV": 7.94, "spin_orbit_coupling_included": false, "bare_ionisation_energy_eV": 8.78, "bare_electron_affinity_eV": -0.71}, "film": {"formula": "MgB2", "space_group": "P6/mmm", "lattice_lengths_A": [3.068, 3.068, 3.491], "face": "(10-11)", "cells_in_the_ending": 1, "outer_planes_before_relaxing": "B, Mg at 0.4 Å, B at 0.7 Å, B at 2.1 Å", "on_the_relaxed_bare_face": "each element's outermost atom lies at a depth of 0.0 Å for B and 0.2 Å for Mg", "note": "The lattice lengths are the unstrained crystal's, and the bare levels the strained film's.", "bare_work_function_eV": 3.63}, "fit": "6 cells of MgB₂(10-11) on 4 of CaF₂(110), with [2-1-1-3] along [1-1-1], in 83.3 Å² and 228 atoms; the film is strained by +2.1% and +1.0% in the plane and −0.6% along its normal", "values": {"electron_barrier_eV": 2.91, "hole_barrier_eV": 6.58, "work_of_separation_J_per_m2": 0.6, "shortest_distance_across_A": 2.0, "interface_dipole_eV": 1.43}, "standard_errors": {}, "definitions": {"electron_barrier_eV": "The substrate's conduction edge less the Fermi level.", "hole_barrier_eV": "The Fermi level less the substrate's valence edge.", "work_of_separation_J_per_m2": "The energy to part the interface into two relaxed slabs, with the film still strained.", "shortest_distance_across_A": "The shortest distance between an atom of the substrate and one of the film.", "interface_dipole_eV": "How far joining raises the film's levels against the substrate's, from where a common vacuum level puts them."}, "search": ["the learned potential PET-MAD, with D3's dispersion, relaxed 32 placings, and has a work of separation of 0.94 J/m² for this one", "CaF₂ ends, before relaxing and in one cell of its face, in CaF₂, CaF₂ at 1.9 Å", "MgB₂ ends, before relaxing and in one cell of its face, in B, Mg at 0.4 Å, B at 0.7 Å, B at 2.1 Å"], "other_endings": [], "bonding": "shortest distance across 2.00 Å (Mg–F, the film's atom first); contacts within 1.17 times their covalent radii and 0.7 Å of both atoms' shortest: Mg–F 4.8 per nm² at 2.00–2.13 Å, B–Ca 3.6 per nm² at 2.77–3.01 Å, Mg–Ca 1.2 per nm² at 3.16 Å", "structure": {"cell_A": [[7.675, 5.427, 0.0], [-7.675, 5.427, 0.0], [0.0, 0.0, 44.8]], "symbols": "Ca F F Ca F F Ca F F Ca F F Ca F F Ca F F Ca F F Ca F F Ca F F Ca F F Ca F F Ca F F Ca F F Ca F F Ca F F Ca F F Ca F F Ca F F Ca F F Ca F F Ca F F Ca F F Ca F F Ca F F Ca F F Ca F F Ca F F Ca F F Ca F F Ca F F Ca F F Ca F F Ca F F Ca F F Ca F F Ca F F Ca F F Ca F F Ca F F Ca F F B Mg B B Mg B B Mg B B Mg B B Mg B B Mg B B Mg B B Mg B B Mg B B Mg B B Mg B B Mg B B Mg B B Mg B B Mg B B Mg B B Mg B B Mg B B Mg B B Mg B B Mg B B Mg B B Mg B B Mg B B Mg B B Mg B B Mg B B Mg B B Mg B B Mg B B Mg B B Mg B B Mg B B Mg B B Mg B B Mg B", "substrate_atoms": 120, "positions_from_the_learned_potential_A": [[-1.92, 8.14, 7.22], [3.84, 4.0, 7.05], [-3.83, 6.85, 7.04], [-3.84, 5.43, 8.9], [-1.92, 6.78, 9.0], [5.76, 4.08, 9.0], [-1.92, 8.14, 10.92], [3.84, 4.07, 10.88], [-3.84, 6.78, 10.88], [-3.84, 5.43, 12.81], [-1.92, 6.78, 12.81], [5.76, 4.07, 12.81], [-1.92, 8.14, 14.73], [3.84, 4.07, 14.73], [-3.84, 6.78, 14.73], [-3.84, 5.43, 16.65], [-1.92, 6.78, 16.65], [5.76, 4.07, 16.65], [-1.92, 8.14, 18.57], [3.84, 4.07, 18.57], [-3.84, 6.78, 18.57], [-3.83, 5.43, 20.46], [-1.93, 6.81, 20.49], [5.78, 4.13, 20.53], [-1.91, 8.25, 22.33], [3.71, 4.05, 22.43], [-3.57, 6.77, 22.65], [-3.78, 5.4, 24.44], [-1.75, 6.68, 25.56], [5.73, 4.14, 24.14], [1.92, 2.71, 7.22], [0.0, 4.0, 7.05], [0.0, 1.43, 7.04], [-7.67, 5.43, 8.9], [-5.75, 6.78, 9.0], [1.92, 4.08, 9.0], [1.92, 2.71, 10.92], [0.0, 4.07, 10.88], [0.0, 1.35, 10.88], [0.0, 0.0, 12.81], [1.92, 1.36, 12.81], [1.92, 4.07, 12.81], [1.92, 2.71, 14.73], [-0.0, 4.07, 14.73], [0.0, 1.36, 14.73], [-0.0, 0.0, 16.65], [-5.76, 6.78, 16.65], [1.92, 4.07, 16.65], [1.92, 2.71, 18.57], [-0.0, 4.07, 18.57], [-0.0, 1.36, 18.57], [0.01, 0.03, 20.43], [-5.72, 6.75, 20.63], [1.92, 4.03, 20.5], [1.92, 2.63, 22.47], [0.14, 4.07, 22.43], [-0.18, 1.4, 22.46], [7.52, 5.51, 24.25], [-5.77, 6.37, 24.01], [1.86, 3.97, 24.73], [1.92, 8.14, 7.22], [0.0, 9.43, 7.05], [0.0, 6.85, 7.04], [0.0, 5.43, 8.9], [1.92, 6.78, 9.0], [-5.75, 4.08, 9.0], [1.92, 8.14, 10.92], [0.0, 9.5, 10.88], [0.0, 6.78, 10.88], [-0.0, 5.43, 12.81], [1.92, 6.78, 12.81], [-5.76, 4.07, 12.81], [1.92, 8.14, 14.73], [-0.0, 9.5, 14.73], [-0.0, 6.78, 14.73], [0.0, 5.43, 16.65], [1.92, 6.78, 16.65], [-5.76, 4.07, 16.65], [1.92, 8.14, 18.57], [-0.0, 9.5, 18.57], [-0.0, 6.78, 18.57], [-0.01, 5.4, 20.42], [1.89, 6.73, 20.54], [1.94, 9.47, 20.5], [1.92, 8.05, 22.33], [0.16, 9.52, 22.5], [-0.15, 6.81, 22.48], [0.1, 5.42, 24.23], [1.94, 6.73, 24.17], [-5.62, 4.24, 25.69], [-1.92, 2.71, 7.22], [-3.83, 4.0, 7.05], [3.84, 6.85, 7.04], [3.84, 5.43, 8.9], [5.76, 6.78, 9.0], [-1.92, 4.08, 9.0], [-1.92, 2.71, 10.92], [-3.84, 4.07, 10.88], [3.84, 6.78, 10.88], [3.84, 5.43, 12.81], [-1.92, 1.36, 12.81], [-1.92, 4.07, 12.81], [-1.92, 2.71, 14.73], [-3.84, 4.07, 14.73], [3.84, 6.78, 14.73], [3.84, 5.43, 16.65], [5.76, 6.78, 16.65], [-1.92, 4.07, 16.65], [-1.92, 2.71, 18.57], [-3.84, 4.07, 18.57], [3.84, 6.78, 18.57], [3.83, 5.42, 20.43], [-1.92, 1.4, 20.5], [-1.96, 4.11, 20.6], [-1.97, 2.79, 22.44], [-4.03, 4.05, 22.63], [3.94, 6.76, 22.44], [3.79, 5.37, 24.31], [5.61, 6.73, 24.83], [-1.85, 4.31, 24.14], [3.95, 4.22, 37.76], [3.84, 6.77, 37.63], [2.42, 4.77, 37.45], [1.8, 3.89, 35.87], [4.23, 4.62, 35.42], [4.08, 7.12, 35.19], [3.46, 6.24, 33.76], [2.02, 4.21, 33.4], [4.43, 4.89, 33.07], [3.8, 4.01, 31.67], [3.65, 6.5, 31.33], [2.21, 4.47, 30.96], [5.43, 6.31, 29.53], [3.98, 4.3, 29.3], [3.88, 6.81, 28.85], [3.19, 5.9, 27.3], [5.67, 6.67, 26.87], [4.25, 4.64, 26.97], [1.39, 6.03, 37.76], [1.28, 8.58, 37.63], [-0.14, 6.58, 37.45], [-0.76, 5.7, 35.87], [1.67, 6.43, 35.42], [1.52, 8.93, 35.19], [0.9, 8.05, 33.76], [-0.54, 6.01, 33.4], [1.87, 6.7, 33.07], [1.24, 5.82, 31.67], [1.09, 8.31, 31.34], [-0.35, 6.27, 30.98], [2.87, 8.1, 29.55], [1.44, 6.07, 29.3], [1.31, 8.62, 28.91], [0.66, 7.71, 27.41], [3.02, 8.41, 27.08], [1.62, 6.42, 26.96], [0.11, 1.5, 37.76], [-0.0, 4.06, 37.63], [-1.42, 2.06, 37.45], [5.64, 6.6, 35.87], [0.39, 1.9, 35.42], [0.25, 4.41, 35.19], [-0.37, 3.53, 33.76], [-1.82, 1.49, 33.4], [0.59, 2.18, 33.07], [-0.04, 1.29, 31.67], [-0.19, 3.79, 31.33], [-1.63, 1.75, 30.97], [1.59, 3.6, 29.53], [0.15, 1.59, 29.3], [0.03, 4.09, 28.87], [-0.6, 3.19, 27.31], [1.8, 3.9, 26.8], [0.41, 1.87, 26.94], [-1.17, 7.84, 37.76], [6.39, 4.96, 37.63], [-2.69, 8.39, 37.45], [-3.32, 7.5, 35.87], [-0.89, 8.24, 35.42], [6.64, 5.31, 35.19], [6.02, 4.43, 33.76], [-3.1, 7.82, 33.4], [-0.69, 8.51, 33.07], [-1.31, 7.63, 31.67], [6.2, 4.7, 31.33], [-2.9, 8.1, 30.98], [0.32, 9.93, 29.59], [-1.12, 7.89, 29.35], [6.45, 5.02, 28.89], [5.79, 4.16, 27.35], [0.68, 10.3, 27.21], [-0.76, 8.43, 27.05], [-2.45, 3.31, 37.76], [-2.56, 5.87, 37.63], [-3.97, 3.87, 37.45], [3.08, 8.41, 35.87], [-2.17, 3.71, 35.42], [-2.31, 6.22, 35.19], [-2.93, 5.34, 33.76], [-4.38, 3.3, 33.4], [-1.97, 3.99, 33.07], [-2.59, 3.1, 31.67], [-2.75, 5.6, 31.34], [-4.18, 3.55, 30.97], [-0.97, 5.38, 29.57], [-2.4, 3.35, 29.31], [-2.54, 5.93, 28.9], [-3.17, 4.97, 27.4], [-0.8, 5.75, 27.2], [-2.15, 3.76, 26.98], [-5.0, 5.12, 37.76], [2.56, 2.25, 37.63], [-6.53, 5.68, 37.45], [0.52, 10.22, 35.87], [-4.72, 5.52, 35.42], [2.8, 2.6, 35.19], [2.18, 1.72, 33.76], [-6.93, 5.11, 33.4], [-4.53, 5.8, 33.07], [-5.15, 4.91, 31.67], [2.37, 1.99, 31.33], [-6.74, 5.39, 30.99], [-3.52, 7.24, 29.56], [-4.95, 5.17, 29.36], [2.62, 2.32, 28.87], [1.97, 1.45, 27.38], [-3.18, 7.62, 27.05], [-4.59, 5.7, 27.11]], "relaxed_positions_A": [[-1.92, 8.14, 7.22], [3.84, 4.0, 7.05], [-3.83, 6.85, 7.04], [-3.84, 5.43, 8.9], [-1.92, 6.78, 9.0], [5.76, 4.08, 9.0], [-1.92, 8.14, 10.92], [3.84, 4.07, 10.88], [-3.84, 6.78, 10.88], [-3.84, 5.43, 12.81], [-1.92, 6.78, 12.81], [5.76, 4.07, 12.81], [-1.92, 8.14, 14.73], [3.84, 4.07, 14.73], [-3.84, 6.78, 14.73], [-3.84, 5.43, 16.65], [-1.92, 6.78, 16.65], [5.76, 4.07, 16.65], [-1.92, 8.14, 18.57], [3.84, 4.07, 18.57], [-3.84, 6.78, 18.57], [-3.83, 5.43, 20.51], [-1.93, 6.8, 20.44], [5.78, 4.11, 20.5], [-1.91, 8.21, 22.31], [3.7, 4.01, 22.35], [-3.61, 6.76, 22.56], [-3.75, 5.29, 24.37], [-1.79, 6.56, 25.34], [5.7, 4.13, 24.05], [1.92, 2.71, 7.22], [0.0, 4.0, 7.05], [0.0, 1.43, 7.04], [-7.67, 5.43, 8.9], [-5.75, 6.78, 9.0], [1.92, 4.08, 9.0], [1.92, 2.71, 10.92], [0.0, 4.07, 10.88], [0.0, 1.35, 10.88], [0.0, 0.0, 12.81], [1.92, 1.36, 12.81], [1.92, 4.07, 12.81], [1.92, 2.71, 14.73], [0.0, 4.07, 14.73], [0.0, 1.36, 14.73], [0.0, 0.0, 16.65], [-5.76, 6.78, 16.65], [1.92, 4.07, 16.65], [1.92, 2.71, 18.57], [0.0, 4.07, 18.57], [0.0, 1.36, 18.57], [0.02, 0.01, 20.48], [-5.73, 6.78, 20.57], [1.92, 4.07, 20.42], [1.94, 2.57, 22.52], [0.17, 4.01, 22.35], [-0.17, 1.37, 22.41], [7.45, 5.52, 24.22], [-5.79, 6.14, 23.87], [1.89, 3.83, 24.61], [1.92, 8.14, 7.22], [0.0, 9.43, 7.05], [0.0, 6.85, 7.04], [0.0, 5.43, 8.9], [1.92, 6.78, 9.0], [-5.75, 4.08, 9.0], [1.92, 8.14, 10.92], [0.0, 9.5, 10.88], [0.0, 6.78, 10.88], [0.0, 5.43, 12.81], [1.92, 6.78, 12.81], [-5.76, 4.07, 12.81], [1.92, 8.14, 14.73], [0.0, 9.5, 14.73], [0.0, 6.78, 14.73], [0.0, 5.43, 16.65], [1.92, 6.78, 16.65], [-5.76, 4.07, 16.65], [1.92, 8.14, 18.57], [0.0, 9.5, 18.57], [0.0, 6.78, 18.57], [0.02, 5.41, 20.49], [1.9, 6.8, 20.54], [1.91, 9.5, 20.45], [1.96, 8.11, 22.44], [0.13, 9.5, 22.46], [-0.2, 6.77, 22.44], [0.07, 5.34, 24.2], [1.91, 6.43, 23.84], [-4.96, 3.45, 24.89], [-1.92, 2.71, 7.22], [-3.83, 4.0, 7.05], [3.84, 6.85, 7.04], [3.84, 5.43, 8.9], [5.76, 6.78, 9.0], [-1.92, 4.08, 9.0], [-1.92, 2.71, 10.92], [-3.84, 4.07, 10.88], [3.84, 6.78, 10.88], [3.84, 5.43, 12.81], [-1.92, 1.36, 12.81], [-1.92, 4.07, 12.81], [-1.92, 2.71, 14.73], [-3.84, 4.07, 14.73], [3.84, 6.78, 14.73], [3.84, 5.43, 16.65], [5.76, 6.78, 16.65], [-1.92, 4.07, 16.65], [-1.92, 2.71, 18.57], [-3.84, 4.07, 18.57], [3.84, 6.78, 18.57], [3.81, 5.43, 20.47], [-1.91, 1.36, 20.43], [-1.91, 4.09, 20.51], [-1.96, 2.75, 22.37], [-3.92, 4.07, 22.36], [3.98, 6.74, 22.37], [3.77, 5.32, 24.25], [5.55, 6.76, 24.68], [-1.85, 4.25, 23.98], [3.91, 4.21, 37.73], [3.79, 6.76, 37.6], [2.38, 4.76, 37.42], [1.75, 3.88, 35.84], [4.19, 4.61, 35.39], [4.04, 7.11, 35.16], [3.42, 6.23, 33.73], [1.98, 4.2, 33.37], [4.38, 4.88, 33.04], [3.76, 4.0, 31.64], [3.6, 6.5, 31.29], [2.17, 4.47, 30.92], [5.37, 6.3, 29.47], [3.93, 4.28, 29.23], [3.84, 6.81, 28.81], [3.11, 5.88, 27.19], [5.66, 6.67, 26.77], [4.22, 4.68, 26.9], [1.35, 6.02, 37.73], [1.23, 8.57, 37.6], [-0.18, 6.57, 37.42], [-0.8, 5.69, 35.84], [1.63, 6.42, 35.39], [1.48, 8.92, 35.16], [0.86, 8.04, 33.73], [-0.58, 6.0, 33.37], [1.83, 6.69, 33.04], [1.2, 5.81, 31.64], [1.05, 8.3, 31.29], [-0.38, 6.28, 30.93], [2.82, 8.09, 29.45], [1.4, 6.07, 29.21], [1.27, 8.63, 28.82], [0.63, 7.74, 27.3], [2.96, 8.38, 26.8], [1.53, 6.37, 26.82], [0.07, 1.49, 37.73], [-0.05, 4.05, 37.6], [-1.46, 2.05, 37.42], [5.59, 6.59, 35.84], [0.35, 1.9, 35.39], [0.2, 4.4, 35.16], [-0.42, 3.52, 33.73], [-1.86, 1.48, 33.37], [0.55, 2.17, 33.04], [-0.08, 1.28, 31.64], [-0.23, 3.78, 31.29], [-1.67, 1.76, 30.93], [1.53, 3.58, 29.44], [0.1, 1.6, 29.23], [-0.03, 4.1, 28.82], [-0.66, 3.18, 27.22], [1.73, 3.88, 26.73], [0.33, 1.85, 26.8], [-1.21, 7.83, 37.73], [6.35, 4.95, 37.6], [-2.74, 8.38, 37.42], [-3.36, 7.49, 35.84], [-0.93, 8.23, 35.39], [6.6, 5.3, 35.16], [5.98, 4.42, 33.73], [-3.14, 7.81, 33.37], [-0.73, 8.5, 33.04], [-1.36, 7.62, 31.64], [6.16, 4.69, 31.3], [-2.94, 8.1, 30.94], [0.27, 9.93, 29.54], [-1.16, 7.9, 29.28], [6.39, 5.01, 28.87], [5.74, 4.16, 27.3], [0.54, 10.36, 27.24], [-0.79, 8.47, 26.97], [-2.49, 3.3, 37.73], [-2.6, 5.86, 37.6], [-4.02, 3.86, 37.42], [3.03, 8.4, 35.84], [-2.21, 3.7, 35.39], [-2.36, 6.21, 35.16], [-2.98, 5.33, 33.73], [-4.42, 3.29, 33.37], [-2.01, 3.98, 33.04], [-2.64, 3.09, 31.64], [-2.79, 5.59, 31.29], [-4.21, 3.56, 30.93], [-1.01, 5.4, 29.49], [-2.46, 3.35, 29.24], [-2.56, 5.93, 28.85], [-3.23, 4.96, 27.32], [-0.83, 5.79, 27.06], [-2.15, 3.79, 26.94], [-5.05, 5.11, 37.73], [2.51, 2.24, 37.6], [-6.58, 5.67, 37.42], [0.47, 10.21, 35.84], [-4.77, 5.51, 35.39], [2.76, 2.59, 35.16], [2.14, 1.71, 33.73], [-6.98, 5.1, 33.37], [-4.57, 5.79, 33.04], [-5.2, 4.9, 31.64], [2.33, 1.98, 31.28], [-6.78, 5.39, 30.95], [-3.57, 7.22, 29.49], [-4.99, 5.15, 29.28], [2.57, 2.3, 28.82], [1.91, 1.43, 27.25], [-3.25, 7.6, 27.0], [-4.66, 5.68, 27.0]], "largest_force_eV_per_A": 0.071}, "run_times": ["structure search with the learned potential PET-MAD and D3 (228 atoms): 392 s on 16 vCPUs (AMD EPYC).", "r²SCAN+rVV10 potentials and edges of a bulk crystal in our DFT code (3 atoms): 9 s on 16 vCPUs (Intel Xeon).", "HSE06 band edges of a bulk crystal in our DFT code (3 atoms): 5 s on 16 vCPUs (Intel Xeon).", "r²SCAN+rVV10 relaxation of a slab in our DFT code (228 atoms): 1,952 s on 16 vCPUs (Intel Xeon).", "r²SCAN+rVV10 single point of a slab in our DFT code, 3 runs (108 to 228 atoms): 158 to 1,010 s each on 16 vCPUs (Intel Xeon).", "r²SCAN+rVV10 relaxation of a slab in our DFT code, 2 runs (108 to 120 atoms): 111 to 214 s each on 16 vCPUs (Intel Xeon)."]}